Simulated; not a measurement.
{"material": "Pm-3m TmAu(111) on P-3m1 CaMg₂Sb₂(10-11)", "family": "metals on semiconductors and insulators", "design": {"substrate": "CaMg2Sb2", "film": "TmAu", "fit": 1}, "method": "One abrupt interface between two stoichiometric slabs in vacuum, at 0 K, with the film strained to the substrate. Indices are on the axes of each space group's standard setting. Each crystal was relaxed beforehand in r²SCAN+rVV10 in VASP. The learned potential PET-MAD ranked its faces and endings, and with D3 chose the arrangement, and but for magnetic metals and some other magnets set the film's thinning and inner displacements and each slab's far face, which DFT holds as they are. r²SCAN+rVV10 in our DFT code (PAW, 480 eV, dipole correction) relaxed up to 6 Å on each side of the interface, and the same atoms of each slab alone, for up to three pairs of endings. The values are those of the pair with the highest work of separation less the cost of its two cuts, which is the potential's less what the bare slabs gain in DFT. Band edges are those of the unstrained bulk crystals in HSE06, plus any spin–orbit shift from r²SCAN in VASP, lined up by the atoms' potentials in each slab's middle, and followed to the interface along any field there.", "check_against_measurements": {"summary": "The barriers were compared with published measurements on 249 pairs, whatever face was measured and with a pair's two barriers related by its measured gap, and were 0.45 eV off for electrons and 0.53 for holes (root mean square), with the largest misses on wide gaps. Their differences between two substrates under one metal beat predicting none, though for electrons only narrowly without the gaps of over 5 eV, but those between two metals on one substrate didn't: they were 0.44 eV off against 0.38, though 70% of those measured at 0.2 eV or more had the right sign. The works were compared with those of 62 pairs, mostly from liquid drops on ceramics or glass and then raised by 28% (the median by which the solid metals' calculated surface energies exceed their liquids' measured surface tensions), and were 0.76 J/m² too high on average, most of all on nitrides, SiC and diamond, and their differences were worse than predicting none (1.04 against 0.54 J/m²). The dipole is unchecked. Where two metals' barriers were calculated to differ by 0.65 eV or more, the measured difference was typically a third of that, so a ranking of metals is the calculation's, and may not hold in real contacts. The 25 electron barriers that were calculated at 0.6 eV or less, with 1.5 eV or more for holes, were 0.5 eV too low on average. About a fifth of the library was added after this comparison: most of its magnets, ordered alloys and semimetals, every crystal of over 24 atoms, and those with Pr, Nd or a noble gas. Eleven electron barriers with those metals, seven of them Cr's, were then 0.77 eV off, or 0.43 without Cr on BN, which was 2.2 eV too low. Three more were stopped unfinished.", "properties": {"electron barrier": {"bar": "missed, with an error in a change of substrate of 0.63 eV, against a bar of 0.40 and 1.31 for predicting no change", "least_change_taken_as_resolved": "0.65 eV"}, "hole barrier": {"bar": "missed, with an error in a change of substrate of 0.80 eV, against a bar of 0.40 and 1.71 for predicting no change", "least_change_taken_as_resolved": "0.8 eV"}}, "failed": {"a barrier's change between two metals on one substrate": "an error of 0.44 eV, against a bar of 0.40 and 0.38 for predicting no change", "work of separation": "an error in a change of 1.04 J/m², against a bar of 0.45 and 0.54 for predicting no change"}}, "known_limit": "Against measurements of liquid metals on crystals with a gap, this method's works of separation did worse than predicting no change. They are those of ideal, clean faces, and can be many times the measured ones, above all on diamond, SiC and nitrides. Where our DFT code holds a lanthanide's 4f shell in the core, it uses pslibrary's PAW files with an added f projector. That projector was set by agreement with VASP, so a repeat in VASP isn't wholly independent.", "warnings": ["The 4f electrons of Tm are held in the core, as for a trivalent atom, by pslibrary's PAW files with an added f projector that was set by agreement with VASP.", "Nothing tests how far the two crystals would react in time, or whether this interface could be grown. Other faces, endings or oxygen contents can give very different values."], "caution": "Some of these results are doubtful; see the notes after them.", "substrate": {"formula": "CaMg2Sb2", "space_group": "P-3m1", "lattice_lengths_A": [4.652, 4.652, 7.538], "face": "(10-11)", "cells_in_the_ending": 1, "outer_planes_before_relaxing": "Mg, Sb at 0.7 Å, Ca at 1.1 Å, Sb at 1.4 Å", "on_the_relaxed_bare_face": "each element's outermost atom lies at a depth of 0.0 Å for Mg, 0.3 Å for Sb and 0.8 Å for Ca", "hse06_gap_eV": 1.17, "r2scan_rvv10_gap_without_spin_orbit_coupling_eV": 1.15, "spin_orbit_coupling_included": true, "bare_ionisation_energy_eV": 3.85, "bare_electron_affinity_eV": 2.68}, "film": {"formula": "TmAu", "space_group": "Pm-3m", "lattice_lengths_A": [3.51, 3.51, 3.51], "face": "(111)", "cells_in_the_ending": 1, "outer_planes_before_relaxing": "Tm, Au at 1.0 Å, Tm at 2.0 Å", "on_the_relaxed_bare_face": "each element's outermost atom lies at a depth of 0.0 Å for Tm and 0.8 Å for Au", "note": "The lattice lengths are the unstrained crystal's, and the bare levels the strained film's.", "bare_work_function_eV": 2.82}, "fit": "7 cells of TmAu(111) on 4 of CaMg₂Sb₂(10-11), with [1-21] along [2-1-1-3], in 159.0 Å² and 224 atoms; the film is strained by +4.5% and +1.9% in the plane and −2.5% along its normal", "values": {"electron_barrier_eV": 0.39, "hole_barrier_eV": 0.78, "work_of_separation_J_per_m2": 1.28, "shortest_distance_across_A": 2.67, "interface_dipole_eV": -0.26}, "standard_errors": {"work_of_separation_J_per_m2": 0.02, "electron_barrier_eV": 0.08, "hole_barrier_eV": 0.08, "interface_dipole_eV": 0.36}, "definitions": {"electron_barrier_eV": "The substrate's conduction edge less the Fermi level.", "hole_barrier_eV": "The Fermi level less the substrate's valence edge.", "work_of_separation_J_per_m2": "The energy to part the interface into two relaxed slabs, with the film still strained.", "shortest_distance_across_A": "The shortest distance between an atom of the substrate and one of the film.", "interface_dipole_eV": "How far joining raises the film's levels against the substrate's, from where a common vacuum level puts them.", "standard_errors": "Rough allowances for tied endings, a field in a slab, charge in r²SCAN's bands or a semimetal's gap on the k-mesh. They aren't statistical, and leave out the method's own error."}, "search": ["the learned potential PET-MAD, with D3's dispersion, relaxed 32 placings of 2 pairs of endings, and has a work of separation of 1.27 J/m² for this one", "CaMg₂Sb₂ ends, before relaxing and in one cell of its face, in Mg, Sb at 0.7 Å, Ca at 1.1 Å, Sb at 1.4 Å", "TmAu ends, before relaxing and in one cell of its face, in Tm, Au at 1.0 Å, Tm at 2.0 Å", "the potential has no spin, and was given Y in place of Tm"], "other_endings": ["in the same DFT with TmAu ending in Au, Tm at 1.0 Å, Au at 2.0 Å, which ranks 0.04 J/m² behind: electron barrier 0.55 eV, hole barrier 0.63 eV, dipole +0.46 eV and work of separation 1.24 J/m², with a bare work function of 3.68 eV for TmAu and Au–Mg nearest across (its joined cell's furthest atom, of Mg, moved 1.06 Å)", "another pair of endings ties with the first, in this ranking or in the potential's alone, so its values could have come first"], "bonding": "shortest distance across 2.67 Å (Au–Mg, the film's atom first); contacts within 1.17 times their covalent radii and 0.7 Å of both atoms' shortest: Au–Mg 1.9 per nm² at 2.67–3.15 Å, Tm–Sb 6.3 per nm² at 2.94–3.48 Å, Tm–Mg 8.2 per nm² at 3.11–3.60 Å, Au–Ca 1.3 per nm² at 3.40–3.48 Å, Tm–Ca 2.5 per nm² at 3.54–3.84 Å", "structure": {"cell_A": [[2.326, 8.547, 0.0], [-16.281, 8.547, 0.0], [0.0, 0.0, 50.4]], "symbols": "Mg Sb Ca Sb Mg Mg Sb Ca Sb Mg Mg Sb Ca Sb Mg Mg Sb Ca Sb Mg Mg Sb Ca Sb Mg Mg Sb Ca Sb Mg Mg Sb Ca Sb Mg Mg Sb Ca Sb Mg Mg Sb Ca Sb Mg Mg Sb Ca Sb Mg Mg Sb Ca Sb Mg Mg Sb Ca Sb Mg Mg Sb Ca Sb Mg Mg Sb Ca Sb Mg Mg Sb Ca Sb Mg Mg Sb Ca Sb Mg Mg Sb Ca Sb Mg Mg Sb Ca Sb Mg Mg Sb Ca Sb Mg Mg Sb Ca Sb Mg Mg Sb Ca Sb Mg Mg Sb Ca Sb Mg Mg Sb Ca Sb Mg Mg Sb Ca Sb Mg Mg Sb Ca Sb Mg Mg Sb Ca Sb Mg Mg Sb Ca Sb Mg Mg Sb Ca Sb Mg Au Tm Au Tm Au Tm Au Tm Au Tm Au Tm Au Tm Au Tm Au Tm Au Tm Au Tm Au Tm Au Tm Au Tm Au Tm Au Tm Au Tm Au Tm Au Tm Au Tm Au Tm Au Tm Au Tm Au Tm Au Tm Au Tm Au Tm Au Tm Au Tm Au Tm Au Tm Au Tm Au Tm Au Tm Au Tm Au Tm Au Tm Au Tm Au Tm Au Tm Au Tm Au Tm", "substrate_atoms": 140, "positions_from_the_learned_potential_A": [[-11.63, 10.58, 7.41], [-9.3, 12.04, 7.78], [-11.63, 14.3, 8.25], [-11.63, 7.97, 8.35], [-9.3, 9.36, 9.22], [-9.3, 12.4, 10.62], [-11.63, 13.88, 11.39], [-11.63, 7.62, 11.65], [-9.3, 9.87, 12.0], [-11.63, 11.32, 12.75], [-11.63, 14.33, 14.19], [-11.63, 7.23, 14.93], [-9.3, 9.5, 15.24], [-11.63, 11.77, 15.56], [-9.3, 13.22, 16.3], [-11.63, 7.68, 17.74], [-9.3, 9.13, 18.49], [-11.63, 11.4, 18.8], [-9.3, 13.66, 19.11], [-11.63, 15.12, 19.86], [-9.3, 9.58, 21.29], [-11.63, 11.03, 22.04], [-9.3, 13.3, 22.35], [-11.63, 15.56, 22.66], [-11.63, 8.47, 23.41], [-11.63, 11.48, 24.85], [-9.32, 12.91, 25.68], [-11.63, 15.18, 25.89], [-11.65, 8.91, 26.24], [-9.31, 10.35, 27.05], [-9.36, 13.32, 28.44], [-11.69, 14.74, 29.59], [-11.55, 8.44, 29.33], [-9.33, 10.79, 30.03], [-11.93, 11.68, 30.76], [-6.98, 10.58, 7.41], [-4.65, 12.04, 7.78], [-9.3, 5.76, 8.25], [-6.98, 7.97, 8.35], [-4.65, 9.36, 9.22], [-6.98, 3.86, 10.62], [-9.3, 5.33, 11.39], [-6.98, 7.62, 11.65], [-4.65, 9.87, 12.0], [-6.98, 11.32, 12.75], [-9.3, 5.78, 14.19], [-6.98, 7.23, 14.93], [-4.65, 9.5, 15.24], [-6.98, 11.77, 15.56], [-6.98, 4.67, 16.3], [-6.98, 7.68, 17.74], [-4.65, 9.13, 18.49], [-6.98, 11.4, 18.8], [-6.98, 5.12, 19.11], [-9.3, 6.57, 19.86], [-4.65, 9.58, 21.29], [-6.98, 11.03, 22.04], [-6.98, 4.75, 22.35], [-9.3, 7.02, 22.66], [-6.98, 8.47, 23.41], [-6.98, 11.48, 24.85], [-6.98, 4.42, 25.55], [-9.32, 6.64, 25.88], [-7.01, 8.9, 26.25], [-4.65, 10.37, 26.76], [-6.93, 4.95, 28.32], [-9.31, 6.29, 29.17], [-6.78, 8.7, 29.45], [-4.6, 10.94, 29.47], [-6.82, 12.35, 30.73], [-0.0, 2.03, 7.41], [-13.96, 12.04, 7.78], [-0.0, 5.76, 8.25], [-13.96, 16.52, 8.35], [-13.96, 9.36, 9.22], [-13.95, 12.4, 10.62], [-0.0, 5.33, 11.39], [-13.95, 16.17, 11.65], [-13.96, 9.87, 12.0], [0.0, 2.77, 12.75], [-0.0, 5.78, 14.19], [-13.96, 15.78, 14.93], [-13.96, 9.5, 15.24], [-0.0, 3.22, 15.56], [-13.96, 13.22, 16.3], [-13.96, 16.23, 17.74], [-13.96, 9.13, 18.49], [-0.0, 2.85, 18.8], [-13.96, 13.66, 19.11], [0.0, 6.57, 19.86], [-13.96, 9.58, 21.29], [0.0, 2.48, 22.04], [-13.96, 13.3, 22.35], [-0.0, 7.02, 22.66], [-13.96, 17.01, 23.41], [-0.0, 2.93, 24.85], [-13.95, 12.92, 25.63], [0.01, 6.63, 25.89], [0.03, 0.31, 26.19], [-13.98, 10.35, 26.95], [-14.02, 13.36, 28.38], [-0.0, 6.26, 29.37], [2.18, 8.52, 29.31], [-14.31, 10.79, 29.78], [-0.49, 3.8, 30.83], [-2.33, 10.58, 7.41], [-2.33, 3.49, 7.78], [-4.65, 5.76, 8.25], [-2.33, 7.97, 8.35], [-0.0, 9.36, 9.22], [-2.32, 3.86, 10.62], [-4.65, 5.33, 11.39], [-2.33, 7.62, 11.65], [-2.33, 1.32, 12.0], [-4.65, 2.77, 12.75], [-4.65, 5.78, 14.19], [-2.33, 7.23, 14.93], [-0.0, 9.5, 15.24], [-4.65, 3.22, 15.56], [-2.33, 4.67, 16.3], [-2.33, 7.68, 17.74], [0.0, 9.13, 18.49], [-4.65, 2.85, 18.8], [-2.33, 5.12, 19.11], [-4.65, 6.57, 19.86], [-0.0, 9.58, 21.29], [-4.65, 2.48, 22.04], [-2.33, 4.75, 22.35], [-4.65, 7.02, 22.66], [-2.33, 8.47, 23.41], [-4.65, 2.93, 24.85], [-2.32, 4.4, 25.54], [-4.65, 6.65, 25.88], [-2.33, 8.86, 26.2], [-2.32, 1.77, 26.7], [-2.3, 4.88, 28.3], [-4.59, 6.29, 29.2], [-2.36, 8.61, 29.43], [-2.37, 2.23, 29.41], [-4.58, 3.63, 30.6], [-4.32, 3.46, 42.99], [-1.47, 4.28, 42.35], [-3.56, 6.32, 41.15], [-4.36, 3.47, 40.19], [-1.49, 4.28, 39.38], [-3.57, 6.32, 38.16], [-4.45, 3.44, 37.2], [-1.46, 4.24, 36.25], [-3.44, 6.31, 35.13], [-4.32, 3.49, 34.24], [-1.67, 4.21, 33.26], [-3.77, 6.33, 32.2], [-0.67, 7.12, 42.99], [-14.1, 16.49, 42.35], [-2.23, 1.43, 41.15], [-0.7, 7.13, 40.19], [2.16, 7.94, 39.38], [-2.24, 1.43, 38.16], [-0.7, 7.15, 37.08], [-14.04, 16.55, 36.14], [-2.2, 1.35, 35.18], [-0.57, 6.91, 34.04], [2.18, 8.08, 33.17], [-2.34, 1.39, 32.28], [-11.96, 14.45, 42.99], [-11.44, 6.72, 42.35], [-13.53, 8.76, 41.15], [-12.0, 14.46, 40.19], [-11.46, 6.72, 39.38], [-13.54, 8.76, 38.16], [-12.02, 14.41, 37.24], [-11.39, 6.81, 36.16], [-13.32, 8.95, 34.99], [-11.85, 14.51, 34.36], [-11.4, 7.28, 33.25], [-13.78, 8.61, 32.08], [-15.62, 10.79, 42.99], [-12.77, 11.6, 42.35], [-14.86, 13.64, 41.15], [-15.65, 10.79, 40.19], [-12.79, 11.61, 39.38], [-14.87, 13.64, 38.16], [-15.61, 10.79, 37.11], [-12.75, 11.59, 36.24], [-14.66, 13.69, 34.99], [0.67, 2.45, 34.03], [-12.79, 11.82, 33.3], [-14.11, 14.06, 31.78], [-6.98, 13.23, 42.99], [-6.46, 5.5, 42.35], [-8.55, 7.54, 41.15], [-7.01, 13.23, 40.19], [-6.48, 5.5, 39.38], [-8.56, 7.54, 38.16], [-7.0, 13.22, 37.13], [-6.5, 5.53, 36.16], [-8.76, 7.6, 35.07], [-7.03, 13.04, 34.13], [-6.5, 5.3, 33.17], [-8.71, 7.14, 32.11], [-10.63, 9.57, 42.99], [-7.79, 10.38, 42.35], [-9.88, 12.42, 41.15], [-10.67, 9.57, 40.19], [-7.81, 10.39, 39.38], [-9.89, 12.42, 38.16], [-10.62, 9.61, 36.96], [-7.8, 10.35, 36.16], [-9.79, 12.47, 35.13], [-10.5, 9.99, 33.7], [-7.55, 10.05, 32.49], [-9.65, 13.52, 31.85], [-5.65, 8.34, 42.99], [-2.8, 9.16, 42.35], [-4.89, 11.2, 41.15], [-5.69, 8.35, 40.19], [-2.82, 9.16, 39.38], [-4.9, 11.2, 38.16], [-5.65, 8.37, 37.18], [-2.8, 9.12, 36.06], [-4.91, 11.24, 35.28], [-5.92, 8.24, 34.17], [-2.62, 8.86, 33.09], [-4.63, 10.81, 32.44]], "relaxed_positions_A": [[-11.63, 10.58, 7.41], [-9.3, 12.04, 7.78], [-11.63, 14.3, 8.25], [-11.63, 7.97, 8.35], [-9.3, 9.36, 9.22], [-9.3, 12.4, 10.62], [-11.63, 13.88, 11.39], [-11.63, 7.62, 11.65], [-9.3, 9.87, 12.0], [-11.63, 11.32, 12.75], [-11.63, 14.33, 14.19], [-11.63, 7.23, 14.93], [-9.3, 9.5, 15.24], [-11.63, 11.77, 15.56], [-9.3, 13.22, 16.3], [-11.63, 7.68, 17.74], [-9.3, 9.13, 18.49], [-11.63, 11.4, 18.8], [-9.3, 13.66, 19.11], [-11.63, 15.12, 19.86], [-9.3, 9.58, 21.29], [-11.63, 11.03, 22.04], [-9.3, 13.3, 22.35], [-11.63, 15.56, 22.66], [-11.63, 8.47, 23.41], [-11.63, 11.48, 24.85], [-9.32, 12.91, 25.7], [-11.62, 15.17, 25.95], [-11.62, 8.9, 26.23], [-9.3, 10.36, 27.12], [-9.33, 13.35, 28.5], [-11.68, 14.75, 29.62], [-11.55, 8.47, 29.4], [-9.29, 10.83, 30.08], [-11.9, 11.73, 30.79], [-6.98, 10.58, 7.41], [-4.65, 12.04, 7.78], [-9.3, 5.76, 8.25], [-6.98, 7.97, 8.35], [-4.65, 9.36, 9.22], [-6.98, 3.86, 10.62], [-9.3, 5.33, 11.39], [-6.98, 7.62, 11.65], [-4.65, 9.87, 12.0], [-6.98, 11.32, 12.75], [-9.3, 5.78, 14.19], [-6.98, 7.23, 14.93], [-4.65, 9.5, 15.24], [-6.98, 11.77, 15.56], [-6.98, 4.67, 16.3], [-6.98, 7.68, 17.74], [-4.65, 9.13, 18.49], [-6.98, 11.4, 18.8], [-6.98, 5.12, 19.11], [-9.3, 6.57, 19.86], [-4.65, 9.58, 21.29], [-6.98, 11.03, 22.04], [-6.98, 4.75, 22.35], [-9.3, 7.02, 22.66], [-6.98, 8.47, 23.41], [-6.98, 11.48, 24.85], [-6.98, 4.42, 25.55], [-9.31, 6.65, 25.93], [-7.0, 8.91, 26.25], [-4.64, 10.38, 26.83], [-6.93, 4.96, 28.36], [-9.28, 6.34, 29.2], [-6.76, 8.69, 29.54], [-4.6, 10.95, 29.53], [-6.78, 12.41, 30.85], [-0.0, 2.03, 7.41], [-13.96, 12.04, 7.78], [-0.0, 5.76, 8.25], [-13.96, 16.52, 8.35], [-13.96, 9.36, 9.22], [-13.95, 12.4, 10.62], [-0.0, 5.33, 11.39], [-13.95, 16.17, 11.65], [-13.96, 9.87, 12.0], [0.0, 2.77, 12.75], [0.0, 5.78, 14.19], [-13.96, 15.78, 14.93], [-13.96, 9.5, 15.24], [0.0, 3.22, 15.56], [-13.96, 13.22, 16.3], [-13.96, 16.23, 17.74], [-13.96, 9.13, 18.49], [0.0, 2.85, 18.8], [-13.96, 13.66, 19.11], [0.0, 6.57, 19.86], [-13.96, 9.58, 21.29], [0.0, 2.48, 22.04], [-13.96, 13.3, 22.35], [0.0, 7.02, 22.66], [-13.96, 17.01, 23.41], [0.0, 2.93, 24.85], [-13.94, 12.92, 25.62], [0.02, 6.62, 25.95], [0.02, 0.31, 26.18], [-13.96, 10.33, 26.94], [-13.99, 13.32, 28.42], [0.04, 6.22, 29.38], [2.18, 8.51, 29.37], [-14.2, 10.7, 29.73], [-0.36, 3.75, 30.87], [-2.33, 10.58, 7.41], [-2.33, 3.49, 7.78], [-4.65, 5.76, 8.25], [-2.33, 7.97, 8.35], [-0.0, 9.36, 9.22], [-2.32, 3.86, 10.62], [-4.65, 5.33, 11.39], [-2.33, 7.62, 11.65], [-2.33, 1.32, 12.0], [-4.65, 2.77, 12.75], [-4.65, 5.78, 14.19], [-2.33, 7.23, 14.93], [0.0, 9.5, 15.24], [-4.65, 3.22, 15.56], [-2.33, 4.67, 16.3], [-2.33, 7.68, 17.74], [0.0, 9.13, 18.49], [-4.65, 2.85, 18.8], [-2.33, 5.12, 19.11], [-4.65, 6.57, 19.86], [0.0, 9.58, 21.29], [-4.65, 2.48, 22.04], [-2.33, 4.75, 22.35], [-4.65, 7.02, 22.66], [-2.33, 8.47, 23.41], [-4.65, 2.93, 24.85], [-2.31, 4.4, 25.55], [-4.64, 6.65, 25.93], [-2.33, 8.87, 26.2], [-2.32, 1.78, 26.76], [-2.27, 4.87, 28.35], [-4.56, 6.28, 29.23], [-2.31, 8.57, 29.53], [-2.35, 2.24, 29.45], [-4.59, 3.64, 30.73], [-4.38, 3.47, 42.75], [-1.53, 4.29, 42.12], [-3.62, 6.33, 40.91], [-4.42, 3.48, 39.95], [-1.55, 4.29, 39.15], [-3.63, 6.33, 37.92], [-4.51, 3.42, 37.06], [-1.51, 4.25, 36.13], [-3.39, 6.32, 35.05], [-4.36, 3.54, 34.19], [-1.77, 4.22, 33.16], [-3.84, 6.38, 32.21], [-0.72, 7.13, 42.75], [-14.16, 16.5, 42.12], [-2.29, 1.44, 40.91], [-0.76, 7.14, 39.95], [2.1, 7.95, 39.15], [-2.3, 1.44, 37.92], [-0.85, 7.18, 36.93], [-14.12, 16.52, 36.05], [-2.17, 1.37, 35.09], [-0.61, 6.93, 33.96], [2.14, 8.13, 33.12], [-2.32, 1.42, 32.29], [-12.02, 14.46, 42.75], [-11.5, 6.73, 42.12], [-13.59, 8.77, 40.91], [-12.06, 14.47, 39.95], [-11.52, 6.73, 39.15], [-13.6, 8.77, 37.92], [-12.11, 14.41, 37.11], [-11.43, 6.83, 36.07], [-13.29, 9.02, 34.92], [-11.84, 14.55, 34.3], [-11.5, 7.35, 33.14], [-13.84, 8.64, 32.1], [-15.68, 10.8, 42.75], [-12.83, 11.62, 42.12], [-14.92, 13.65, 40.91], [-15.71, 10.8, 39.95], [-12.85, 11.62, 39.15], [-14.93, 13.65, 37.92], [-15.69, 10.74, 36.98], [-12.8, 11.62, 36.14], [-14.64, 13.76, 34.85], [0.64, 2.48, 34.05], [-12.86, 11.85, 33.28], [-14.06, 14.11, 31.82], [-7.04, 13.24, 42.75], [-6.52, 5.51, 42.12], [-8.61, 7.55, 40.91], [-7.07, 13.24, 39.95], [-6.54, 5.51, 39.15], [-8.62, 7.55, 37.92], [-7.05, 13.23, 37.01], [-6.53, 5.51, 36.07], [-8.83, 7.66, 34.99], [-7.01, 13.15, 34.12], [-6.51, 5.27, 33.06], [-8.78, 7.21, 32.13], [-10.69, 9.58, 42.75], [-7.84, 10.39, 42.12], [-9.94, 12.43, 40.91], [-10.73, 9.58, 39.95], [-7.87, 10.4, 39.15], [-9.95, 12.43, 37.92], [-10.63, 9.64, 36.79], [-7.83, 10.38, 36.0], [-9.78, 12.5, 34.96], [-10.58, 9.99, 33.73], [-7.53, 9.96, 32.68], [-9.62, 13.52, 31.9], [-5.71, 8.35, 42.75], [-2.86, 9.17, 42.12], [-4.95, 11.21, 40.91], [-5.74, 8.36, 39.95], [-2.88, 9.17, 39.15], [-4.96, 11.21, 37.92], [-5.63, 8.42, 37.04], [-2.86, 9.15, 35.88], [-5.0, 11.3, 35.16], [-5.97, 8.12, 34.16], [-2.55, 8.83, 32.91], [-4.65, 10.69, 32.46]], "largest_force_eV_per_A": 0.057}, "notes_on_the_results": {"warnings": ["The crystals have begun to react or mix, and the values include that. These atoms have lost at least half of their shortest bonds to their own crystal, and are bonded to the other: 1 Tm of TmAu (from Au to Mg)."]}, "run_times": ["structure search with the learned potential PET-MAD and D3 (224 atoms): 286 s on 16 vCPUs (AMD EPYC).", "r²SCAN+rVV10 potentials and edges of a bulk crystal in our DFT code (5 atoms): 6 s on 16 vCPUs (Intel Xeon).", "HSE06 band edges of a bulk crystal in our DFT code (5 atoms): 7 s on 16 vCPUs (AMD EPYC).", "r²SCAN+rVV10 relaxation of a slab in our DFT code (224 atoms): 484 s on 60 vCPUs (AMD EPYC).", "r²SCAN+rVV10 single point of a slab in our DFT code, 2 runs (224 atoms): 321 to 394 s each on 60 vCPUs (AMD EPYC, Intel Xeon).", "r²SCAN+rVV10 relaxation of a slab in our DFT code, 4 runs (84 to 224 atoms): 175 to 1,710 s each on 16 vCPUs (AMD EPYC).", "r²SCAN+rVV10 single point of a slab in our DFT code, 3 runs (84 to 140 atoms): 168 to 230 s each on 16 vCPUs (AMD EPYC).", "r²SCAN+rVV10 relaxation of a slab in our DFT code, with no result as it stopped with an error, 2 runs: 1,079 to 1,601 s each on 16 vCPUs (AMD EPYC)."]}